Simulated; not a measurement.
{"property": "segregation of a dopant, solute or vacancy to a planar fault", "host": "ZnSe", "host_structure": "zinc-blende", "fault": "intrinsic stacking fault on (1 1 1)", "guest": "Ag on a site of Zn, at a charge of −1", "series": ["Guests on sites of Zn at the intrinsic stacking fault on (1 1 1) in zinc-blende ZnSe"], "definition": "A segregation energy is that of the cell with the guest at a site, less that with it at the reference, 12.7 Å from the fault's middle. A negative one means that the fault binds the guest. The cell has a uniform background of opposite charge, and no free carriers. The record is for this charge alone, which needn't be the stable one. The fault is polar: in r²SCAN an electron's potential energy steps by +0.013 eV across it, as the height rises towards the cation face. So a negative guest lies 0.013 eV higher anywhere above the fault, until free carriers screen the step. Its energies are shifted to count from the crystal on the other side, with the repeated cell's own field taken out. Every method takes r²SCAN's step, so they agree more than they otherwise would.", "method": "r²SCAN, with plane waves and PAW, in a fixed periodic cell of 192 sites, in which the faults lie 26 Å apart and the guest 13.9 Å from its images. The learned potential PET-MAD, which knows no charge, relaxed 20 starts, with the guest or its neighbours pushed off each site. r²SCAN relaxed every atom, from each ideal site, shaken and without symmetry. The plane waves faded out smoothly about a cutoff of 450 eV, with Gaussian smearing of 0.01 eV, and energies are taken to zero width. The k-mesh was 2×2×1, shifted off Γ. The DFT code's search for lower electronic states ran on each final structure, and included magnetic ones. HSE06 and PBEsol repeated the main sites as single points on r²SCAN's structures, at 330 and 330 eV. The structures were scaled by 0.994 for PBEsol, which brings the pure host to that functional's own volume. There is no spin–orbit coupling, and no vibration or temperature. Neighbours are listed out to 2.99 Å, or to 1.22 times the nearest one's distance if that is more.", "known_errors": "No segregation energy has been checked against a measurement. Wider or longer cells moved ten guests' energies by 0.003 eV (3%) on average, and at most by 0.019. A search with about three times the starts, and harder shakes, changed one of 32 cases drawn at random by over 0.01 eV: an interstitial H, by 0.08. None of those guests had a lone pair.", "segregation_energy_on_the_site_nearest_the_fault's_middle_eV": {"r2SCAN": -0.002, "HSE06": 0.001, "PBEsol": 0.003}, "agreement": "Every method is within 0.01 of zero.", "lowest_site_near_the_fault": {"height_ang": -2.87, "segregation_energy_eV": {"r2SCAN": -0.008, "HSE06": -0.008, "PBEsol": -0.005}}, "sites": [{"height_ang": 0.41, "segregation_energy_eV": {"r2SCAN": -0.002, "HSE06": 0.001, "PBEsol": 0.003}, "r2SCAN": {"without_the_guest": {"stacking": "hexagonal", "neighbours_ang": "4 Se at 2.457", "bader_charge_e": 0.84}, "neighbours_ang": "1 Se at 2.585, 3 Se at 2.601", "move_off_the_site_ang": 0.04, "bader_charge_e": 0.3, "gap_on_a_mesh_that_misses_the_band_edges_eV": 2.15}}, {"height_ang": -2.87, "segregation_energy_eV": {"r2SCAN": -0.008, "HSE06": -0.008, "PBEsol": -0.005}, "r2SCAN": {"without_the_guest": {"stacking": "hexagonal", "neighbours_ang": "4 Se at 2.456", "bader_charge_e": 0.84}, "neighbours_ang": "4 Se at 2.593", "move_off_the_site_ang": 0.01, "bader_charge_e": 0.3, "gap_on_a_mesh_that_misses_the_band_edges_eV": 2.17}}, {"height_ang": 3.69, "segregation_energy_eV": {"r2SCAN": 0.015}, "r2SCAN": {"without_the_guest": {"stacking": "cubic", "neighbours_ang": "4 Se at 2.454", "bader_charge_e": 0.84}, "neighbours_ang": "1 Se at 2.582, 3 Se at 2.599", "move_off_the_site_ang": 0.03, "bader_charge_e": 0.3, "gap_on_a_mesh_that_misses_the_band_edges_eV": 2.15}}, {"height_ang": 10.23, "segregation_energy_eV": {"r2SCAN": 0.012}, "r2SCAN": {"without_the_guest": {"stacking": "cubic", "neighbours_ang": "4 Se at 2.454", "bader_charge_e": 0.84}, "neighbours_ang": "4 Se at 2.591", "move_off_the_site_ang": 0.02, "bader_charge_e": 0.3, "gap_on_a_mesh_that_misses_the_band_edges_eV": 2.18}}, {"height_ang": -12.69, "role": "the reference", "stands_at_eV": 0.0, "r2SCAN": {"without_the_guest": {"stacking": "cubic", "neighbours_ang": "4 Se at 2.454", "bader_charge_e": 0.84}, "neighbours_ang": "4 Se at 2.591", "move_off_the_site_ang": 0.02, "bader_charge_e": 0.3, "gap_on_a_mesh_that_misses_the_band_edges_eV": 2.2}}], "clean_fault_r2SCAN": {"energy_mJ_per_m2": 18.9, "expansion_along_the_normal_ang": 0.024, "volume_for_each_site_ang3": 22.77}, "perfect_crystal_r2SCAN": {"space_group": "F-43m (216)", "unstrained_cell_to_which_the_indices_refer": {"a_ang": 5.667, "b_ang": 5.667, "c_ang": 5.667, "alpha": 90.0, "beta": 90.0, "gamma": 90.0}, "bulk_modulus_at_fixed_shape_and_sites_GPa": 65, "unstrained_gap_eV": 1.88}, "structures_r2SCAN": {"about": "The atoms are those nearest the guest, in Å from it, with z along the fault's normal.", "cell_ang": [[12.021, -6.94, 0.0], [0.0, 13.88, 0.0], [0.0, 0.0, 26.197]], "at_a_height_of_0.41_ang": ["Ag 0.000 0.000 0.000", "Se 0.000 0.000 2.585", "Se -2.111 -1.219 -0.909", "Se 0.000 2.437 -0.909", "Se 2.111 -1.219 -0.909", "Zn -1.995 -1.152 3.271", "Zn 0.000 2.303 3.271", "Zn 1.995 -1.152 3.271", "Zn 1.982 3.491 -0.056", "Zn 4.015 -0.030 -0.056", "Zn 2.032 -3.463 -0.056", "Zn -1.983 3.491 -0.056", "Zn -2.033 -3.463 -0.056", "Zn -4.015 -0.030 -0.056", "Zn 0.000 2.339 -3.312", "Zn 2.026 -1.170 -3.312", "Zn -2.027 -1.170 -3.312", "Se 0.000 0.000 -4.119"], "at_the_reference": ["Ag 0.000 0.000 0.000", "Se 0.002 0.000 2.590", "Se 2.111 1.218 -0.881", "Se 0.002 -2.436 -0.881", "Se -2.109 1.219 -0.882", "Zn -1.991 -1.150 3.281", "Zn 0.002 2.301 3.281", "Zn 1.994 -1.150 3.281", "Zn -1.983 -3.491 -0.036", "Zn -4.015 0.027 -0.037", "Zn 2.032 3.464 -0.036", "Zn -2.030 3.465 -0.036", "Zn 4.017 0.027 -0.036", "Zn 1.986 -3.491 -0.036", "Zn 2.032 1.173 -3.280", "Zn 0.001 -2.346 -3.281", "Zn -2.031 1.174 -3.281"]}, "run_times": ["r²SCAN relaxation of the perfect crystal, in the DFT code (2 atoms): 9 s on 8 vCPUs (AMD EPYC).", "r²SCAN relaxation of a fault, with single points of it and of the perfect crystal, in the DFT code, 2 runs (16 to 28 atoms): 96 to 167 s each on 16 vCPUs (AMD EPYC).", "a search of a guest's sites and forms on the learned potential PET-MAD (192 atoms): 116 s on 16 vCPUs (AMD EPYC).", "r²SCAN runs of the wide cell without a guest, in the DFT code, 2 runs (192 atoms): 73 to 373 s each on 16 vCPUs (AMD EPYC, AMD EPYC 9755).", "r²SCAN relaxation and single point of a guest at one site, in the DFT code, 5 runs (192 atoms): 928 to 4,226 s each on 16 vCPUs (AMD EPYC, Intel Xeon).", "HSE06 single points on r²SCAN's structures, in the DFT code (192 atoms): 80 s on one H100.", "PBEsol search for the perfect crystal's volume, in the DFT code (2 atoms): 4 s on 8 vCPUs (AMD EPYC).", "PBEsol single points on r²SCAN's structures, in the DFT code, 3 runs (192 atoms): 155 to 315 s each on 16 vCPUs (AMD EPYC, Intel Xeon)."]}